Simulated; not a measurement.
{"material": "amorphous Si₆₉Ta₃₁ oxynitride with 29% N", "family": "silicate, aluminate and oxynitride glasses", "design": {"Al": 0, "Mg": 0, "Sr": 0, "La": 0, "Y": 0, "Sc": 0, "Ta": 31, "Ti": 0, "nitrogen": 29}, "nominal_atomic_percent": {"Si": 23.94, "Ta": 10.76, "O": 46.37, "N": 18.94}, "method": "One small cell of this glass, which a learned potential quenched from the melt. r²SCAN in the DFT code relaxed the atoms without spin, in a cell whose volume the potential had set, and HSE06 was run on the result. A gap lies between a cell's highest filled and lowest empty levels at Γ, so tail and defect states count. The formation energy is from the elements' crystals and O₂ and N₂ molecules, with no correction. The quench is many orders of magnitude faster than any real melt's, and the glass has no hydrogen or pores, so a deposited film may be denser or lighter. This composition may crystallise, unmix or lose nitrogen when it is really melted.", "check_against_measurements": "None of these values has been checked against measurements.", "atoms_in_the_cell": {"N": 15, "O": 38, "Si": 19, "Ta": 9}, "shows_crystalline_order": false, "formation_energy_ev_per_atom": -2.311, "r2scan_gap_ev": 1.676, "hse06_gap_ev": 2.557, "relaxation": {"converged": true, "steps": 9, "energy_change_ev": -0.491, "largest_force_left_ev_per_angstrom": 0.03}, "structure_from_the_learned_potential": {"cubic_cell_side_angstrom": 10.505, "positions_angstrom": {"N": [[4.223, 4.722, 8.884], [1.085, 8.007, 6.491], [0.599, 8.435, 9.33], [7.282, 1.222, 5.765], [4.391, 10.161, 7.62], [5.812, 9.322, 9.934], [0.683, 2.87, 5.489], [4.433, 1.188, 5.616], [3.123, 5.309, 1.611], [4.853, 2.864, 0.468], [10.029, 6.049, 8.01], [4.641, 0.167, 1.652], [7.294, 10.217, 7.767], [4.021, 6.216, 6.409], [9.953, 0.522, 6.675]], "O": [[4.621, 3.83, 5.205], [7.062, 9.195, 1.851], [8.421, 9.9, 10.224], [6.351, 5.149, 2.764], [9.191, 4.918, 5.358], [0.577, 9.852, 3.824], [8.855, 6.215, 0.072], [7.9, 7.78, 8.72], [4.335, 6.261, 3.992], [3.26, 9.025, 5.321], [5.562, 5.453, 0.356], [8.567, 3.419, 2.949], [6.049, 2.582, 8.247], [9.53, 8.328, 1.575], [6.619, 5.514, 5.264], [6.987, 1.451, 1.45], [1.871, 0.466, 6.344], [4.877, 7.941, 1.66], [1.216, 0.636, 9.335], [1.88, 6.893, 3.556], [3.073, 9.414, 9.934], [1.175, 10.083, 1.159], [8.858, 6.21, 2.79], [2.13, 6.286, 8.354], [0.569, 6.145, 1.421], [4.406, 7.529, 8.649], [9.992, 2.229, 0.06], [1.898, 3.104, 10.197], [1.114, 4.336, 3.214], [1.43, 5.576, 5.787], [0.577, 1.787, 2.833], [0.551, 2.687, 7.992], [5.291, 2.383, 3.142], [7.43, 5.202, 8.623], [9.293, 0.323, 1.996], [8.8, 9.177, 5.57], [7.663, 3.543, 0.188], [2.816, 2.413, 3.86]], "Si": [[4.999, 5.407, 5.259], [8.514, 9.528, 1.282], [8.299, 0.06, 6.419], [5.545, 9.396, 1.17], [0.757, 2.14, 9.58], [0.819, 7.297, 8.171], [3.484, 10.409, 6.199], [9.581, 6.725, 1.403], [1.282, 2.866, 3.874], [1.683, 5.669, 2.477], [4.334, 2.412, 4.438], [7.35, 9.253, 9.149], [0.683, 1.655, 6.648], [0.422, 0.208, 2.426], [3.744, 6.162, 8.095], [5.334, 1.65, 1.659], [1.457, 9.655, 10.043], [4.37, 9.126, 9.001], [8.592, 6.326, 8.955]], "Ta": [[7.923, 5.008, 3.848], [0.083, 4.652, 6.529], [0.164, 9.47, 5.65], [5.928, 1.084, 7.072], [2.616, 7.165, 5.293], [3.482, 4.062, 0.054], [4.903, 6.121, 1.997], [8.563, 2.396, 1.36], [6.203, 4.057, 9.532]]}}, "structure_relaxed_by_dft": {"cubic_cell_side_angstrom": 10.505, "positions_angstrom": {"N": [[4.295, 4.69, 8.838], [1.148, 7.978, 6.54], [0.632, 8.427, 9.345], [7.335, 1.171, 5.734], [4.403, 10.131, 7.583], [5.792, 9.298, 9.932], [0.642, 2.867, 5.487], [4.446, 1.169, 5.572], [3.124, 5.269, 1.636], [4.83, 2.841, 0.406], [10.039, 6.029, 8.018], [4.613, 0.175, 1.667], [7.305, 10.192, 7.761], [4.012, 6.201, 6.403], [9.97, 0.503, 6.714]], "O": [[4.646, 3.811, 5.21], [7.016, 9.195, 1.851], [8.398, 9.884, 10.228], [6.432, 5.247, 2.732], [9.194, 4.903, 5.38], [0.577, 9.855, 3.81], [8.877, 6.217, 0.097], [7.905, 7.774, 8.736], [4.379, 6.241, 3.984], [3.216, 9.026, 5.286], [5.494, 5.455, 0.36], [8.494, 3.378, 2.975], [6.224, 2.618, 8.201], [9.498, 8.34, 1.61], [6.635, 5.481, 5.275], [6.967, 1.439, 1.4], [1.858, 0.461, 6.328], [4.81, 7.95, 1.641], [1.183, 0.664, 9.338], [1.896, 6.841, 3.596], [3.079, 9.467, 9.911], [1.152, 10.091, 1.155], [8.923, 6.203, 2.842], [2.13, 6.202, 8.406], [0.602, 6.192, 1.43], [4.354, 7.527, 8.658], [9.931, 2.309, 0.015], [1.88, 3.147, 10.2], [1.052, 4.323, 3.211], [1.422, 5.547, 5.828], [0.587, 1.778, 2.816], [0.544, 2.725, 7.98], [5.258, 2.432, 3.098], [7.452, 5.223, 8.634], [9.259, 0.334, 1.997], [8.929, 9.138, 5.652], [7.582, 3.619, 0.267], [2.803, 2.459, 3.871]], "Si": [[5.008, 5.39, 5.253], [8.469, 9.539, 1.289], [8.339, 0.019, 6.449], [5.498, 9.406, 1.157], [0.74, 2.176, 9.589], [0.848, 7.265, 8.211], [3.502, 10.409, 6.188], [9.6, 6.747, 1.433], [1.255, 2.854, 3.879], [1.686, 5.638, 2.491], [4.324, 2.413, 4.423], [7.324, 9.248, 9.152], [0.668, 1.659, 6.651], [0.392, 0.202, 2.422], [3.74, 6.151, 8.111], [5.293, 1.646, 1.645], [1.468, 9.674, 10.046], [4.363, 9.137, 8.974], [8.619, 6.353, 8.979]], "Ta": [[7.911, 5.003, 3.84], [0.072, 4.646, 6.548], [0.28, 9.494, 5.672], [5.986, 1.077, 6.997], [2.628, 7.173, 5.323], [3.501, 4.079, 0.033], [4.885, 6.148, 1.981], [8.497, 2.432, 1.331], [6.205, 4.053, 9.425]]}}, "run_times": ["a learned potential's quench at 7 K/ps in LAMMPS, 4 melts to a run, 4 runs (398 to 403 atoms): 5,296 to 5,551 s each on 4 vCPUs (AMD EPYC).", "a learned potential's quench of 6 small cells in LAMMPS (81 atoms): 246 s on 4 vCPUs (AMD EPYC).", "r²SCAN relaxation, 6 runs (80 to 81 atoms): 41 to 74 s each on 16 vCPUs (AMD EPYC, Intel Xeon).", "r²SCAN single point, 6 runs (80 to 81 atoms): 7 to 19 s each on 16 vCPUs (AMD EPYC, Intel Xeon).", "HSE06 single point, 6 runs (80 to 81 atoms): 15 to 20 s each on 16 vCPUs (AMD EPYC)."]}